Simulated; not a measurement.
{"reaction": "TiCl4 + BH3 → TiHCl3 + BH2Cl", "what": "Exchange of ligands in the gas: Cl on Ti changes places with H on the B of BH3.", "about": "One reaction of two uncharged molecules in the gas. The first is a precursor for atomic layer or chemical vapour deposition, a fragment of one or the product of its earlier exchanges, and the other a co-reactant, etchant, by-product or radical that it may meet. Such reactions run where doses overlap, and are only analogues of those on a surface. The reaction was listed by rule, so the same pair may react faster in another way, and its molecules may never have been made. Each is taken as a monomer, though some, such as BH3 and many of Al's, dimerise. Formulas show which atoms are joined, and no multiple bonds.", "method": {"program": "PySCF 2.15.1, in Gaussian basis sets with density fitting. Elements beyond Kr have scalar-relativistic core potentials, and lighter ones no relativity.", "search": "The learned potential OrbMol-v2 searched each molecule's shapes, conformers and spins. It sought the path from random guesses with the bonds half made, and by drawing the free molecules together, and followed each saddle down on both sides. Isomers of one complex are taken to interconvert freely.", "structures": "The lowest few forms of each molecule and the lowest path's saddles were relaxed in ωB97X-D3(BJ), in def2-TZVP with def2-SVP on C and H. So were that path's intermediates, and the reactants' complex and the deepest one where the potential binds them by over 34 kJ/mol, in one whole spin. That functional also gave the harmonic vibrations (by finite differences), the dipoles, the Mayer bond orders and the Hirshfeld charges, whose free atoms are spherical, spin-restricted Hartree–Fock ones.", "energies": "Single points on those structures in def2-TZVPD, with no counterpoise correction. ωB97M-V is the main method, and each molecule has the spin that is lowest in it. Open shells are unrestricted, and so is a singlet saddle, pair's complex or molecule with a partly filled d shell, where ωB97X-D3(BJ) finds that lower. Those states were tested for stability only in that functional, from which the others start. The d⁰ molecules of Cr, Ru and Os were tested too, unless a doubt says otherwise, but are taken as open shells only where all four functionals prefer that by 8 kJ/mol or more, since exact exchange favours it. Other singlet molecules are restricted and untested. r²SCAN has no exact exchange, and usually puts barriers too low. Spin–orbit coupling is left out, but for the levels of free O, OH and halogen atoms, which are from separate first-order PBE0 runs in our DFT code.", "CCSD(T)": "On restricted Hartree–Fock orbitals with a frozen core, in def2-TZVPP, plus MP2's change on going to def2-QZVPP. It isn't extrapolated to a complete basis. Transition metals' outer s and p shells, and the d shells of Ga to Br and In to I, are correlated in these valence bases with no counterpoise correction, which overbinds their saddles and complexes (by up to 26 kJ/mol, or 39%, in a few tests in MP2).", "thermal_terms": "Ideal gases at 1 bar, of rigid rotors with unscaled harmonic vibrations, each in one conformer. The entropy of modes under about 100 cm⁻¹ is damped by Grimme's formula. All the methods share these terms.", "rates": "Transition-state theory from the free reactants over each saddle, with Eckart's tunnelling. That is in series with their meeting, as hard spheres 5 Å across, and with the products' parting, by detailed balance with such a meeting (or for a single product, with its falling apart at kT/h). They're forward rates, in the limit of high pressure, with any complex in a steady state. An error of 10 kJ/mol changes one eightfold at 300 °C. The shared entropies' error can be tenfold too, and isn't in the spread."}, "known_errors": ["Against measurements on small molecules, ωB97M-V missed three of our five marks. Its reaction enthalpies are off by 7 kJ/mol on average (8%) in 27 cases with no transition metal, which passed, and by 20 (24%) in 14 with one, which missed. Its 16 rates of abstraction are off threefold on average, which passed. Its 12 other rates are off twentyfold, and their changes between like cases by 106%, which missed. The worst are its only two of transition metals: Ti(NMe2)4 with NH3 is ten million times too slow, for no known reason, and Fe(CO)4 with H2, which changes spin, 20,000 times too fast. Its 20 activation energies are off by 7 kJ/mol (42%), which missed. In that order CCSD(T), which lacks that Ti case, is off by 6%, 16%, elevenfold, eightfold and 21%. Four more cases have no calculated rate. Nearly all the rates are of silanes and germanes, and none is of Mo, W, Ru, Rh or Ir, nor of an exchange between centres, a silylation, an addition to an oxo or a transfer of O.", "In 47 random cases with a rate, most of them small, a separate search from other random starts gave one over ten times higher in 1 (2%), by 300,000 times, and over ten times lower in 2.", "DFT refines only the potential's lowest saddle for a stage, unless that fails. "], "molecules": {"TiCl4": {"spin": "singlet", "reacting_bonds": ["Ti–Cl 2.16 Å, order 1.20"], "dipole_D": 0.0, "symmetry_number": 12}, "BH3": {"spin": "singlet", "reacting_bonds": ["B–H 1.20 Å, order 0.98"], "charges_e": ["B +0.18"], "dipole_D": 0.0, "symmetry_number": 6}, "TiHCl3": {"spin": "singlet", "reacting_bonds": ["Ti–H 1.65 Å, order 0.97"], "dipole_D": 0.0, "symmetry_number": 3}, "BH2Cl": {"spin": "singlet", "reacting_bonds": ["B–Cl 1.74 Å, order 1.32"], "charges_e": ["B +0.17"], "dipole_D": 0.64, "symmetry_number": 2}}, "reaction_enthalpy_at_298_K_kJ_mol": {"ωB97M-V": 61.4, "PW6B95-D3(BJ)": 71.6, "PBE0-D3(BJ)": 71.9, "r²SCAN-D4": 83.5, "CCSD(T)": 75.3, "range": "22.1 kJ/mol, 30% of their mean size", "signs": "agree"}, "of_which_zero_point_kJ_mol": -0.4, "reaction_entropy_at_298_K_J_mol_K": 30.8, "ωB97M-V_reaction_free_energy_at_1_bar_kJ_mol": {"100 °C": 49.9, "200 °C": 46.8, "300 °C": 43.8, "400 °C": 40.7}, "paths": [{"whole_spin": "singlet", "tries": 64, "path": "The lowest found. A lower one may exist.", "stages": [{"no_barrier": "On the potential the free reactants can fall together into an intermediate with both the old and the new bonds with no barrier. ωB97X-D3(BJ) single points at 20 places on that approach, from +1 to -55 kJ/mol over those molecules in their lowest spins, show none over 4 kJ/mol, though one between two of them wouldn't show, and that functional and basis tend to bind more than ωB97M-V does."}, {"no_barrier": "On the potential the free products can fall together into an intermediate with both the old and the new bonds with no barrier. ωB97X-D3(BJ) single points at 21 places on that approach, from +0 to -153 kJ/mol over those molecules in their lowest spins, show none over 4 kJ/mol, though one between two of them wouldn't show, and that functional and basis tend to bind more than ωB97M-V does."}], "lowest_complexes_found": [{"what": "an intermediate with both the old and the new bonds", "enthalpy_over_the_free_reactants_at_298_K_kJ_mol": {"ωB97M-V": -55.3, "PW6B95-D3(BJ)": -69.5, "PBE0-D3(BJ)": -73.6, "r²SCAN-D4": -65.2, "range": "18.3 kJ/mol, 28% of their mean size", "signs": "agree"}, "entropy_at_298_K_J_mol_K": -139.2, "parting": ["Ti–Cl 2.49 Å, order 0.48", "B–H 1.25 Å, order 0.70"], "forming": ["Ti–H 1.98 Å, order 0.26", "B–Cl 1.89 Å, order 0.88"], "other_bonds_between_the_two": ["Ti–B 2.23 Å, order 0.45", "Ti–H 1.98 Å, order 0.26"], "charge_on_the_first_reactants_atoms_e": 0.08}]}], "rates": {"no_saddle": "The methods enter only by the reaction's free energy, so their agreement says nothing of the rate's error.", "°C": [100, 200, 300, 400], "log10_rate_constant_cm3_per_molecule_and_s": {"ωB97M-V": [-16.4, -14.6, -13.3, -12.5], "PW6B95-D3(BJ)": [-17.8, -15.7, -14.3, -13.3], "PBE0-D3(BJ)": [-17.9, -15.7, -14.3, -13.3], "r²SCAN-D4": [-19.5, -17.0, -15.3, -14.2], "CCSD(T)": [-18.4, -16.1, -14.6, -13.5], "range": [3.1, 2.4, 2.0, 1.7]}, "ωB97M-V_log10_chance_per_collision": [-7.2, -5.4, -4.2, -3.4], "ωB97M-V_limited_at_300_°C_by": "the products' parting, so this is only a ceiling, and the need to line up can make the real rate far lower"}, "run_times": ["search over shapes, conformers and spins, with the learned potential OrbMol-v2, 4 runs (4 to 5 atoms): 12 to 32 s each on 4 vCPUs (AMD EPYC, Intel Xeon).", "ωB97X-D3(BJ) relaxations and vibrations, and single points in four functionals, in PySCF, 2 runs (5 atoms): 83 to 186 s each on 8 vCPUs (AMD EPYC).", "ωB97X-D3(BJ) relaxations and vibrations, and single points in four functionals, in PySCF, 2 runs (4 atoms): 14 to 18 s each on 4 vCPUs (AMD EPYC).", "search for a reaction's path, with the learned potential OrbMol-v2 (9 atoms): 215 s on 16 vCPUs (AMD EPYC).", "ωB97X-D3(BJ) single points along a path, in PySCF, 2 runs (9 atoms): 219 to 225 s each on 8 vCPUs (AMD EPYC).", "ωB97X-D3(BJ) relaxation of a complex, its vibrations, and single points in four functionals, in PySCF (9 atoms): 529 s on 8 vCPUs (AMD EPYC).", "CCSD(T) in a triple-zeta basis, and MP2 in that and a quadruple-zeta one, in PySCF, 2 runs (5 atoms): 206 to 423 s each on 8 vCPUs (AMD EPYC, Intel Xeon).", "CCSD(T) in a triple-zeta basis, and MP2 in that and a quadruple-zeta one, in PySCF, 2 runs (4 atoms): 5 to 42 s each on 4 vCPUs (AMD EPYC)."]}